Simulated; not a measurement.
{"material": "P4₂/mnm TaO₂(100) on R-3m Bi₂Te₃(0001)", "family": "metals on semiconductors and insulators", "design": {"substrate": "Bi2Te3", "film": "TaO2", "fit": 1}, "method": "One abrupt interface between two stoichiometric slabs in vacuum, at 0 K, with the film strained to the substrate. Indices are on the axes of each space group's standard setting. Each crystal was relaxed beforehand in r²SCAN+rVV10 in VASP. The learned potential PET-MAD ranked its faces and endings, and with D3 chose the arrangement, and but for magnetic metals and some other magnets set the film's thinning and inner displacements and each slab's far face, which DFT holds as they are. r²SCAN+rVV10 in our DFT code (PAW, 480 eV, dipole correction) relaxed up to 6 Å on each side of the interface, and the same atoms of each slab alone, for up to three pairs of endings. The values are those of the pair with the highest work of separation less the cost of its two cuts, which is the potential's less what the bare slabs gain in DFT. Band edges are those of the unstrained bulk crystals in HSE06, plus any spin–orbit shift, lined up by the atoms' potentials in each slab's middle, and followed to the interface along any field there. The spin–orbit shifts of Bi₂Te₃ are HSE06's own, on that build. They're how far the whole zone's edges move, against the mean potential, when the coupling is turned on.", "check_against_measurements": {"summary": "The barriers were compared with published measurements on 249 pairs, whatever face was measured and with a pair's two barriers related by its measured gap, and were 0.45 eV off for electrons and 0.53 for holes (root mean square), with the largest misses on wide gaps. Their differences between two substrates under one metal beat predicting none, though for electrons only narrowly without the gaps of over 5 eV, but those between two metals on one substrate didn't: they were 0.44 eV off against 0.38, though 70% of those measured at 0.2 eV or more had the right sign. The works were compared with those of 62 pairs, mostly from liquid drops on ceramics or glass and then raised by 28% (the median by which the solid metals' calculated surface energies exceed their liquids' measured surface tensions), and were 0.76 J/m² too high on average, most of all on nitrides, SiC and diamond, and their differences were worse than predicting none (1.04 against 0.54 J/m²). The dipole is unchecked. Where two metals' barriers were calculated to differ by 0.65 eV or more, the measured difference was typically a third of that, so a ranking of metals is the calculation's, and may not hold in real contacts. The 25 electron barriers that were calculated at 0.6 eV or less, with 1.5 eV or more for holes, were 0.5 eV too low on average. About a fifth of the library was added after this comparison: most of its magnets, ordered alloys and semimetals, every crystal of over 24 atoms, and those with Pr, Nd or a noble gas. Eleven electron barriers with those metals, seven of them Cr's, were then 0.77 eV off, or 0.43 without Cr on BN, which was 2.2 eV too low. Three more were stopped unfinished.", "properties": {"electron barrier": {"bar": "missed, with an error in a change of substrate of 0.63 eV, against a bar of 0.40 and 1.31 for predicting no change", "least_change_taken_as_resolved": "0.65 eV"}, "hole barrier": {"bar": "missed, with an error in a change of substrate of 0.80 eV, against a bar of 0.40 and 1.71 for predicting no change", "least_change_taken_as_resolved": "0.8 eV"}}, "failed": {"a barrier's change between two metals on one substrate": "an error of 0.44 eV, against a bar of 0.40 and 0.38 for predicting no change", "work of separation": "an error in a change of 1.04 J/m², against a bar of 0.45 and 0.54 for predicting no change"}}, "known_limit": "Against measurements of liquid metals on crystals with a gap, this method's works of separation did worse than predicting no change. They are those of ideal, clean faces, and can be many times the measured ones, above all on diamond, SiC and nitrides. Our DFT code often warns that a k-mesh, which is shifted off Γ, lacks the crystal's symmetry. For 107 bulk crystals with that warning, the HSE06 gaps were within 0.1 eV of VASP's. Its effect on the slabs is untested.", "warnings": ["Nothing tests how far the two crystals would react in time, or whether this interface could be grown. Other faces, endings or oxygen contents can give very different values."], "caution": "Some of these results are doubtful; see the notes after them.", "substrate": {"formula": "Bi2Te3", "space_group": "R-3m", "lattice_lengths_A": [4.393, 4.393, 31.582], "face": "(0001)", "cells_in_the_ending": 1, "outer_planes_before_relaxing": "Te, Bi at 1.7 Å", "on_the_relaxed_bare_face": "each element's outermost atom lies at a depth of 0.0 Å for Te and 1.7 Å for Bi", "hse06_gap_eV": 0.08, "r2scan_rvv10_gap_without_spin_orbit_coupling_eV": 0.72, "spin_orbit_coupling_included": true, "bare_ionisation_energy_eV": 5.3, "bare_electron_affinity_eV": 5.21}, "film": {"formula": "TaO2", "space_group": "P4_2/mnm", "lattice_lengths_A": [4.948, 4.948, 2.853], "face": "(100)", "cells_in_the_ending": 1, "outer_planes_before_relaxing": "O, Ta at 1.1 Å, O at 2.1 Å, O at 2.5 Å", "on_the_relaxed_bare_face": "each element's outermost atom lies at a depth of 0.0 Å for O and 1.3 Å for Ta", "note": "The lattice lengths are the unstrained crystal's, and the bare levels the strained film's.", "bare_work_function_eV": 4.51}, "fit": "7 cells of TaO₂(100) on 6 of Bi₂Te₃(0001), with [012] along [10-10], in 100.3 Å² and 195 atoms; the film is strained by +0.8% and +0.7% in the plane and −0.9% along its normal", "values": {"electron_barrier_eV": null, "hole_barrier_eV": null, "work_of_separation_J_per_m2": 0.22, "shortest_distance_across_A": 3.29, "interface_dipole_eV": null}, "standard_errors": {"electron_barrier_eV": null, "hole_barrier_eV": null, "interface_dipole_eV": null}, "definitions": {"electron_barrier_eV": "The substrate's conduction edge less the Fermi level.", "hole_barrier_eV": "The Fermi level less the substrate's valence edge.", "work_of_separation_J_per_m2": "The energy to part the interface into two relaxed slabs, with the film still strained.", "shortest_distance_across_A": "The shortest distance between an atom of the substrate and one of the film.", "interface_dipole_eV": "How far joining raises the film's levels against the substrate's, from where a common vacuum level puts them.", "standard_errors": "Rough allowances for tied endings, a field in a slab, charge in r²SCAN's bands or a semimetal's gap on the k-mesh. They aren't statistical, and leave out the method's own error."}, "search": ["the learned potential PET-MAD, with D3's dispersion, relaxed 32 placings, and has a work of separation of 0.17 J/m² for this one", "Bi₂Te₃ ends, before relaxing and in one cell of its face, in Te, Bi at 1.7 Å", "TaO₂ ends, before relaxing and in one cell of its face, in O, Ta at 1.1 Å, O at 2.1 Å, O at 2.5 Å"], "other_endings": [], "bonding": "shortest distance across 3.29 Å (O–Te, the film's atom first); contacts within 1.17 times their covalent radii and 0.7 Å of both atoms' shortest: none", "structure": {"cell_A": [[0.0, 7.609, 0.0], [-13.18, 0.0, 0.0], [0.0, 0.0, 57.6]], "symbols": "Te Bi Te Bi Te Te Bi Te Bi Te Te Bi Te Bi Te Te Bi Te Bi Te Te Bi Te Bi Te Te Bi Te Bi Te Te Bi Te Bi Te Te Bi Te Bi Te Te Bi Te Bi Te Te Bi Te Bi Te Te Bi Te Bi Te Te Bi Te Bi Te Te Bi Te Bi Te Te Bi Te Bi Te Te Bi Te Bi Te Te Bi Te Bi Te Te Bi Te Bi Te Te Bi Te Bi Te O Ta O O Ta O O Ta O O Ta O O Ta O O Ta O O Ta O O Ta O O Ta O O Ta O O Ta O O Ta O O Ta O O Ta O O Ta O O Ta O O Ta O O Ta O O Ta O O Ta O O Ta O O Ta O O Ta O O Ta O O Ta O O Ta O O Ta O O Ta O O Ta O O Ta O O Ta O O Ta O O Ta O O Ta O O Ta O", "substrate_atoms": 90, "positions_from_the_learned_potential_A": [[-8.78, 0.0, 6.94], [-6.58, 1.27, 8.65], [-8.78, 2.54, 10.71], [-8.79, 0.0, 12.75], [-6.59, 1.27, 14.47], [-8.79, 2.54, 17.48], [-6.59, 3.8, 19.2], [-6.59, 1.27, 21.24], [-8.79, 2.54, 23.28], [-6.59, 3.8, 25.0], [-6.59, 1.27, 28.01], [-8.79, 2.54, 29.73], [-8.8, 0.0, 31.78], [-6.61, 1.27, 33.81], [-8.76, 2.54, 35.56], [-10.98, 3.81, 6.94], [-8.78, 5.08, 8.65], [-10.98, 6.34, 10.71], [-10.98, 3.8, 12.75], [-8.79, 5.07, 14.47], [-10.98, 6.34, 17.48], [-8.79, 7.61, 19.2], [-8.79, 5.07, 21.24], [-10.98, 6.34, 23.28], [-8.79, 7.61, 25.0], [-8.79, 5.07, 28.01], [-10.98, 6.34, 29.73], [-10.99, 3.79, 31.79], [-8.8, 5.07, 33.84], [-11.0, 6.32, 35.57], [-4.39, 0.0, 6.94], [-2.19, 1.27, 8.65], [-4.39, 2.54, 10.71], [-4.39, 0.0, 12.75], [-2.2, 1.27, 14.47], [-4.39, 2.54, 17.48], [-2.2, 3.8, 19.2], [-2.2, 1.27, 21.24], [-4.39, 2.54, 23.28], [-2.2, 3.8, 25.0], [-2.2, 1.27, 28.01], [-4.39, 2.54, 29.73], [-4.4, 0.01, 31.75], [-2.21, 1.26, 33.8], [-4.39, 2.55, 35.47], [-6.58, 3.81, 6.94], [-4.39, 5.08, 8.65], [-6.59, 6.34, 10.71], [-6.59, 3.8, 12.75], [-4.39, 5.07, 14.47], [-6.59, 6.34, 17.48], [-4.39, 7.61, 19.2], [-4.39, 5.07, 21.24], [-6.59, 6.34, 23.28], [-4.39, 7.61, 25.0], [-4.39, 5.07, 28.01], [-6.59, 6.34, 29.73], [-6.62, 3.81, 31.75], [-4.42, 5.07, 33.78], [-6.58, 6.36, 35.51], [-13.17, 0.0, 6.94], [-10.98, 1.27, 8.65], [-13.18, 2.54, 10.71], [-13.18, 0.0, 12.75], [-10.98, 1.27, 14.47], [-13.18, 2.54, 17.48], [-10.98, 3.8, 19.2], [-10.98, 1.27, 21.24], [-13.18, 2.54, 23.28], [-10.98, 3.8, 25.0], [-10.98, 1.27, 28.01], [-0.0, 2.54, 29.73], [-13.16, 7.6, 31.78], [-10.99, 1.26, 33.88], [-0.05, 2.52, 35.53], [-2.19, 3.81, 6.94], [-13.17, 5.08, 8.65], [-2.19, 6.34, 10.71], [-2.2, 3.8, 12.75], [-0.0, 5.07, 14.47], [-2.2, 6.34, 17.48], [-0.0, 7.61, 19.2], [-0.0, 5.07, 21.24], [-2.2, 6.34, 23.28], [-0.0, 7.61, 25.0], [-13.18, 5.07, 28.01], [-2.2, 6.34, 29.73], [-2.19, 3.81, 31.76], [-0.0, 5.06, 33.83], [-2.24, 6.33, 35.48], [-7.77, 4.96, 50.66], [-6.53, 4.14, 49.42], [-10.29, 2.78, 48.67], [-7.57, 3.24, 48.11], [-9.37, 3.59, 47.04], [-9.28, 1.76, 46.06], [-8.31, 4.5, 45.66], [-6.56, 4.12, 44.6], [-10.44, 2.63, 43.54], [-7.63, 3.19, 43.1], [-9.46, 3.62, 42.13], [-9.29, 1.73, 41.14], [-8.42, 4.29, 40.5], [-6.48, 4.16, 39.88], [-11.06, 2.04, 38.43], [-5.89, 2.79, 50.66], [-4.65, 1.96, 49.42], [-8.41, 0.6, 48.67], [-5.69, 1.06, 48.11], [-7.48, 1.41, 47.04], [-7.4, 7.19, 46.06], [-6.42, 2.33, 45.66], [-4.68, 1.94, 44.6], [-8.58, 0.49, 43.56], [-5.71, 1.05, 43.2], [-7.46, 1.31, 42.15], [-7.54, 7.11, 41.13], [-6.62, 2.24, 40.54], [-4.74, 1.76, 39.8], [-9.16, 7.56, 38.53], [-9.66, 7.14, 50.66], [-8.41, 6.31, 49.42], [-12.18, 4.95, 48.67], [-9.46, 5.41, 48.11], [-11.25, 5.76, 47.04], [-11.16, 3.93, 46.06], [-10.19, 6.68, 45.66], [-8.44, 6.29, 44.6], [-12.32, 4.83, 43.58], [-9.45, 5.37, 43.2], [-11.19, 5.61, 42.17], [-11.24, 3.85, 41.07], [-10.52, 6.53, 40.51], [-8.62, 6.26, 39.82], [-12.68, 4.55, 38.78], [-0.24, 3.88, 50.66], [-12.18, 3.05, 49.42], [-2.76, 1.69, 48.67], [-0.04, 2.15, 48.11], [-1.83, 2.5, 47.04], [-1.75, 0.67, 46.06], [-0.78, 3.41, 45.66], [-12.21, 3.03, 44.6], [-2.91, 1.56, 43.55], [-0.09, 2.18, 43.15], [-1.9, 2.47, 42.1], [-1.82, 0.61, 41.08], [-0.92, 3.3, 40.47], [-12.19, 2.88, 39.7], [-3.69, 0.9, 38.41], [-11.54, 1.7, 50.66], [-10.29, 0.88, 49.42], [-0.88, 7.13, 48.67], [-11.34, 7.59, 48.11], [-13.13, 0.33, 47.04], [-13.05, 6.1, 46.06], [-12.07, 1.24, 45.66], [-10.32, 0.85, 44.6], [-1.03, 7.0, 43.58], [-11.45, 7.52, 43.08], [-0.09, 0.42, 42.19], [-13.06, 6.13, 41.3], [-12.27, 1.06, 40.56], [-10.36, 0.83, 39.86], [-1.35, 6.66, 38.78], [-2.12, 6.05, 50.66], [-0.88, 5.23, 49.42], [-4.65, 3.87, 48.67], [-1.92, 4.32, 48.11], [-3.72, 4.67, 47.04], [-3.63, 2.84, 46.06], [-2.66, 5.59, 45.66], [-0.91, 5.2, 44.6], [-4.78, 3.75, 43.57], [-1.92, 4.3, 43.15], [-3.65, 4.54, 42.16], [-3.74, 2.79, 41.09], [-2.76, 5.44, 40.53], [-0.82, 5.27, 39.92], [-5.23, 3.36, 38.73], [-4.01, 0.62, 50.66], [-2.76, 7.4, 49.42], [-6.53, 6.04, 48.67], [-3.81, 6.5, 48.11], [-5.6, 6.85, 47.04], [-5.52, 5.02, 46.06], [-4.54, 0.15, 45.66], [-2.79, 7.38, 44.6], [-6.67, 5.89, 43.57], [-3.88, 6.42, 43.06], [-5.74, 6.91, 42.17], [-5.48, 5.01, 41.23], [-4.8, 7.44, 40.48], [-2.93, 7.36, 39.76], [-7.12, 5.54, 38.76]], "relaxed_positions_A": [[-8.78, 0.0, 6.94], [-6.58, 1.27, 8.65], [-8.78, 2.54, 10.71], [-8.79, 0.0, 12.75], [-6.59, 1.27, 14.47], [-8.79, 2.54, 17.48], [-6.59, 3.8, 19.2], [-6.59, 1.27, 21.24], [-8.79, 2.54, 23.28], [-6.59, 3.8, 25.0], [-6.59, 1.27, 28.01], [-8.79, 2.54, 29.73], [-8.81, -0.0, 31.8], [-6.6, 1.27, 33.82], [-8.76, 2.53, 35.58], [-10.98, 3.81, 6.94], [-8.78, 5.08, 8.65], [-10.98, 6.34, 10.71], [-10.98, 3.8, 12.75], [-8.79, 5.07, 14.47], [-10.98, 6.34, 17.48], [-8.79, 7.61, 19.2], [-8.79, 5.07, 21.24], [-10.98, 6.34, 23.28], [-8.79, 7.61, 25.0], [-8.79, 5.07, 28.01], [-10.98, 6.34, 29.73], [-10.98, 3.78, 31.81], [-8.78, 5.06, 33.86], [-10.99, 6.3, 35.6], [-4.39, 0.0, 6.94], [-2.19, 1.27, 8.65], [-4.39, 2.54, 10.71], [-4.39, 0.0, 12.75], [-2.2, 1.27, 14.47], [-4.39, 2.54, 17.48], [-2.2, 3.8, 19.2], [-2.2, 1.27, 21.24], [-4.39, 2.54, 23.28], [-2.2, 3.8, 25.0], [-2.2, 1.27, 28.01], [-4.39, 2.54, 29.73], [-4.4, 0.01, 31.75], [-2.21, 1.26, 33.81], [-4.39, 2.55, 35.48], [-6.58, 3.81, 6.94], [-4.39, 5.08, 8.65], [-6.59, 6.34, 10.71], [-6.59, 3.8, 12.75], [-4.39, 5.07, 14.47], [-6.59, 6.34, 17.48], [-4.39, 7.61, 19.2], [-4.39, 5.07, 21.24], [-6.59, 6.34, 23.28], [-4.39, 7.61, 25.0], [-4.39, 5.07, 28.01], [-6.59, 6.34, 29.73], [-6.62, 3.81, 31.76], [-4.4, 5.07, 33.78], [-6.56, 6.35, 35.52], [-13.17, 0.0, 6.94], [-10.98, 1.27, 8.65], [-13.18, 2.54, 10.71], [-13.18, 0.0, 12.75], [-10.98, 1.27, 14.47], [-13.18, 2.54, 17.48], [-10.98, 3.8, 19.2], [-10.98, 1.27, 21.24], [-13.18, 2.54, 23.28], [-10.98, 3.8, 25.0], [-10.98, 1.27, 28.01], [0.0, 2.54, 29.73], [-13.16, 7.59, 31.81], [-10.98, 1.24, 33.9], [-0.05, 2.5, 35.58], [-2.19, 3.81, 6.94], [-13.17, 5.08, 8.65], [-2.19, 6.34, 10.71], [-2.2, 3.8, 12.75], [0.0, 5.07, 14.47], [-2.2, 6.34, 17.48], [0.0, 7.61, 19.2], [0.0, 5.07, 21.24], [-2.2, 6.34, 23.28], [0.0, 7.61, 25.0], [-13.18, 5.07, 28.01], [-2.2, 6.34, 29.73], [-2.18, 3.8, 31.77], [0.0, 5.06, 33.86], [-2.24, 6.31, 35.5], [-7.79, 4.93, 50.58], [-6.54, 4.11, 49.34], [-10.31, 2.75, 48.6], [-7.59, 3.21, 48.03], [-9.38, 3.55, 46.97], [-9.3, 1.72, 45.98], [-8.32, 4.47, 45.59], [-6.57, 4.08, 44.52], [-10.44, 2.61, 43.47], [-7.62, 3.18, 43.02], [-9.47, 3.63, 42.07], [-9.24, 1.77, 41.03], [-8.45, 4.37, 40.41], [-6.51, 4.15, 39.76], [-10.99, 2.04, 38.32], [-5.9, 2.76, 50.58], [-4.66, 1.93, 49.34], [-8.43, 0.57, 48.6], [-5.71, 1.03, 48.03], [-7.5, 1.38, 46.97], [-7.41, 7.16, 45.98], [-6.44, 2.29, 45.59], [-4.69, 1.91, 44.52], [-8.59, 0.49, 43.49], [-5.7, 1.03, 43.11], [-7.44, 1.28, 42.08], [-7.53, 7.13, 40.98], [-6.6, 2.23, 40.46], [-4.72, 1.72, 39.7], [-9.13, 7.64, 38.38], [-9.67, 7.11, 50.58], [-8.43, 6.28, 49.34], [-12.19, 4.92, 48.6], [-9.47, 5.38, 48.03], [-11.26, 5.73, 46.97], [-11.18, 3.9, 45.98], [-10.21, 6.64, 45.59], [-8.46, 6.26, 44.52], [-12.35, 4.81, 43.5], [-9.45, 5.4, 43.07], [-11.22, 5.58, 42.1], [-11.22, 3.8, 40.95], [-10.45, 6.51, 40.45], [-8.62, 6.33, 39.63], [-12.61, 4.53, 38.68], [-0.26, 3.84, 50.58], [-12.19, 3.02, 49.34], [-2.78, 1.66, 48.6], [-0.06, 2.12, 48.03], [-1.85, 2.47, 46.97], [-1.77, 0.64, 45.98], [-0.79, 3.38, 45.59], [-12.22, 3.0, 44.52], [-2.92, 1.53, 43.48], [-0.07, 2.16, 43.03], [-1.9, 2.46, 42.0], [-1.81, 0.61, 40.97], [-0.9, 3.27, 40.34], [-12.16, 2.83, 39.57], [-3.76, 0.82, 38.27], [-11.55, 1.67, 50.58], [-10.31, 0.84, 49.34], [-0.9, 7.09, 48.6], [-11.35, 7.55, 48.03], [-13.15, 0.29, 46.97], [-13.06, 6.07, 45.98], [-12.09, 1.21, 45.59], [-10.34, 0.82, 44.52], [-1.04, 6.98, 43.49], [-11.45, 7.52, 43.02], [-0.09, 0.39, 42.13], [-13.07, 6.1, 41.16], [-12.27, 1.04, 40.49], [-10.32, 0.86, 39.82], [-1.33, 6.67, 38.69], [-2.14, 6.02, 50.58], [-0.9, 5.19, 49.34], [-4.66, 3.83, 48.6], [-1.94, 4.29, 48.03], [-3.73, 4.64, 46.97], [-3.65, 2.81, 45.98], [-2.67, 5.56, 45.59], [-0.92, 5.17, 44.52], [-4.79, 3.71, 43.49], [-1.91, 4.29, 43.04], [-3.65, 4.52, 42.08], [-3.72, 2.76, 40.95], [-2.74, 5.42, 40.43], [-0.79, 5.25, 39.76], [-5.24, 3.36, 38.65], [-4.02, 0.58, 50.58], [-2.78, 7.37, 49.34], [-6.54, 6.01, 48.6], [-3.82, 6.47, 48.03], [-5.62, 6.82, 46.97], [-5.53, 4.98, 45.98], [-4.56, 0.12, 45.59], [-2.81, 7.34, 44.52], [-6.67, 5.83, 43.49], [-3.87, 6.38, 43.02], [-5.76, 6.87, 42.11], [-5.49, 4.96, 41.12], [-4.74, 7.44, 40.48], [-2.93, 7.36, 39.66], [-7.06, 5.59, 38.68]], "largest_force_eV_per_A": 0.052}, "notes_on_the_results": {"warnings": ["Spin–orbit coupling may close or invert Bi₂Te₃'s gap, so its edges may be out by a few tenths of an eV.", "The Fermi level has reached r²SCAN's own conduction band, whose carriers hold it back, so the barriers are less sure. The edges are read just behind the relaxed atoms.", "The comparison with measurements had no search of the whole zone, and took every spin–orbit shift from r²SCAN, so it doesn't test how the edges of Bi₂Te₃ are found here."], "why_null": "Values of electron_barrier_eV, hole_barrier_eV and interface_dipole_eV that aren't known to be sound are left out."}, "run_times": ["structure search with the learned potential PET-MAD and D3 (195 atoms): 371 s on 16 vCPUs (AMD EPYC).", "r²SCAN+rVV10 potentials and edges of a bulk crystal in our DFT code (5 atoms): 7 s on 16 vCPUs (AMD EPYC).", "HSE06 band edges of a bulk crystal in our DFT code (5 atoms): 10 s on 16 vCPUs (AMD EPYC).", "r²SCAN+rVV10 relaxation of a slab in our DFT code, 3 runs (90 to 195 atoms): 95 to 1,608 s each on 16 vCPUs (AMD EPYC, Intel Xeon).", "r²SCAN+rVV10 single point of a slab in our DFT code (195 atoms): 438 s on 60 vCPUs (AMD EPYC).", "r²SCAN+rVV10 single point of a slab in our DFT code, 2 runs (90 to 105 atoms): 107 to 166 s each on 16 vCPUs (AMD EPYC).", "HSE06 band edges of Bi₂Te₃, at listed points and over the zone, in our DFT code (5 atoms): 14 s on 16 vCPUs (AMD EPYC).", "HSE06 band edges of Bi₂Te₃ over the zone, without and with spin–orbit coupling, each started from r²SCAN, in our DFT code (5 atoms): 174 s on 16 vCPUs (Intel Xeon)."]}